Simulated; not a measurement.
{"series": "Pairs of Sr on a site of La with a defect on a site of La in hexagonal La2O3, at the charge 0", "what_changes": "the partner", "about": "These values are gathered from the members' own records, and the series may have further members that aren't given here. A pair of members is compared in the methods that have both. The methods disagree on it if two put it in opposite orders, each by more than any stated margin, and it's otherwise too close to tell if one is within that margin. Signs are counted likewise. A percentage is null where the mean size is within the margin. Agreement between methods doesn't show that they're right.", "quantities": [{"quantity": "the relaxation volume, in Å³", "methods_and_checks": ["Plane-wave PAW DFT, from supercells' stresses, with each method on its own lattice. Against measurements, and as a share of their mean size, HSE06 missed the volumes of 12 dopants in Si, Ge, GaAs and diamond by 20% on average, the pressure shifts of 16 levels in Si, Ge, GaAs and InP by 19%, and the traceless dipoles of 6 defects in Si and diamond by 26%, with every clear sign right. Most of those levels' shifts are largely the band's own. No other host was checked, and so no oxide or nitride."], "members": [{"member": "Hf on a site of La", "HSE06": 0.7, "DD-r²SCAN": -1.4, "r²SCAN": -1.1}, {"member": "Si on a site of La", "HSE06": -1.6, "DD-r²SCAN": -3.4, "r²SCAN": -3.2}, {"member": "Zr on a site of La", "HSE06": -4.5, "DD-r²SCAN": -6.2, "r²SCAN": -6.1}], "agreement": {"margin": 0.7, "all methods": {"on_each_member's_sign": {"agree": 2, "disagree": 0, "too_close_to_tell": 1}, "on_each_pair's_order": {"agree": 3, "disagree": 0}}, "DD-r²SCAN against HSE06": {"on_each_member's_sign": {"agree": 2, "disagree": 0, "too_close_to_tell": 1}, "on_each_pair's_order": {"agree": 3, "disagree": 0}, "mean_difference": -1.87, "mean_absolute_difference_as_percent_of_the_mean_size": 82.4, "mean_absolute_difference_in_changes_between_members_as_percent_of_their_mean_size": 7.7}, "r²SCAN against HSE06": {"on_each_member's_sign": {"agree": 2, "disagree": 0, "too_close_to_tell": 1}, "on_each_pair's_order": {"agree": 3, "disagree": 0}, "mean_difference": -1.67, "mean_absolute_difference_as_percent_of_the_mean_size": 73.5, "mean_absolute_difference_in_changes_between_members_as_percent_of_their_mean_size": 3.8}}}]}